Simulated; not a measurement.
{"material": "Pbam Ru₅Si₃(010) on I-4 ZnGa₂S₄(100)", "family": "metals on semiconductors and insulators", "design": {"substrate": "ZnGa2S4", "film": "Ru5Si3", "fit": 1}, "method": "One abrupt interface between two stoichiometric slabs in vacuum, at 0 K, with the film strained to the substrate. Indices are on the axes of each space group's standard setting. Each crystal was relaxed beforehand in r²SCAN+rVV10 in VASP. The learned potential PET-MAD ranked its faces and endings, and with D3 chose the arrangement, and but for magnetic metals and some other magnets set the film's thinning and inner displacements and each slab's far face, which DFT holds as they are. r²SCAN+rVV10 in our DFT code (PAW, 480 eV, dipole correction) relaxed up to 6 Å on each side of the interface, and the same atoms of each slab alone, for up to three pairs of endings. The values are those of the pair with the highest work of separation less the cost of its two cuts, which is the potential's less what the bare slabs gain in DFT. Band edges are those of the unstrained bulk crystals in HSE06, plus any spin–orbit shift from r²SCAN in VASP, lined up by the atoms' potentials in each slab's middle, and followed to the interface along any field there.", "check_against_measurements": {"summary": "The barriers were compared with published measurements on 249 pairs, whatever face was measured and with a pair's two barriers related by its measured gap, and were 0.45 eV off for electrons and 0.53 for holes (root mean square), with the largest misses on wide gaps. Their differences between two substrates under one metal beat predicting none, though for electrons only narrowly without the gaps of over 5 eV, but those between two metals on one substrate didn't: they were 0.44 eV off against 0.38, though 70% of those measured at 0.2 eV or more had the right sign. The works were compared with those of 62 pairs, mostly from liquid drops on ceramics or glass and then raised by 28% (the median by which the solid metals' calculated surface energies exceed their liquids' measured surface tensions), and were 0.76 J/m² too high on average, most of all on nitrides, SiC and diamond, and their differences were worse than predicting none (1.04 against 0.54 J/m²). The dipole is unchecked. Where two metals' barriers were calculated to differ by 0.65 eV or more, the measured difference was typically a third of that, so a ranking of metals is the calculation's, and may not hold in real contacts. The 25 electron barriers that were calculated at 0.6 eV or less, with 1.5 eV or more for holes, were 0.5 eV too low on average. About a fifth of the library was added after this comparison: most of its magnets, ordered alloys and semimetals, every crystal of over 24 atoms, and those with Pr, Nd or a noble gas. Eleven electron barriers with those metals, seven of them Cr's, were then 0.77 eV off, or 0.43 without Cr on BN, which was 2.2 eV too low. Three more were stopped unfinished.", "properties": {"electron barrier": {"bar": "missed, with an error in a change of substrate of 0.63 eV, against a bar of 0.40 and 1.31 for predicting no change", "least_change_taken_as_resolved": "0.65 eV"}, "hole barrier": {"bar": "missed, with an error in a change of substrate of 0.80 eV, against a bar of 0.40 and 1.71 for predicting no change", "least_change_taken_as_resolved": "0.8 eV"}}, "failed": {"a barrier's change between two metals on one substrate": "an error of 0.44 eV, against a bar of 0.40 and 0.38 for predicting no change", "work of separation": "an error in a change of 1.04 J/m², against a bar of 0.45 and 0.54 for predicting no change"}}, "known_limit": "Against measurements of liquid metals on crystals with a gap, this method's works of separation did worse than predicting no change. They are those of ideal, clean faces, and can be many times the measured ones, above all on diamond, SiC and nitrides. Our DFT code often warns that a k-mesh, which is shifted off Γ, lacks the crystal's symmetry. For 107 bulk crystals with that warning, the HSE06 gaps were within 0.1 eV of VASP's. Its effect on the slabs is untested.", "warnings": ["Nothing tests how far the two crystals would react in time, or whether this interface could be grown. Other faces, endings or oxygen contents can give very different values."], "caution": "Some of these results are doubtful; see the notes after them.", "substrate": {"formula": "ZnGa2S4", "space_group": "I-4", "lattice_lengths_A": [5.279, 5.279, 10.337], "face": "(100)", "cells_in_the_ending": 1, "outer_planes_before_relaxing": "S₂, ZnGa₂ at 1.4 Å, S₄ at 2.7 Å (the cut goes through a plane of S₄, and leaves it partly filled, with S₂)", "on_the_relaxed_bare_face": "each element's outermost atom lies at a depth of 0.0 Å for S, 1.2 Å for Ga and 1.7 Å for Zn", "hse06_gap_eV": 3.57, "r2scan_rvv10_gap_without_spin_orbit_coupling_eV": 2.95, "spin_orbit_coupling_included": true, "bare_ionisation_energy_eV": 7.73, "bare_electron_affinity_eV": 4.15}, "film": {"formula": "Ru5Si3", "space_group": "Pbam", "lattice_lengths_A": [5.232, 9.775, 4.016], "face": "(010)", "cells_in_the_ending": 1, "outer_planes_before_relaxing": "RuSi, Ru at 1.2 Å, Ru at 1.6 Å, RuSi at 2.6 Å", "on_the_relaxed_bare_face": "each element's outermost atom lies at a depth of 0.0 Å for Ru and 0.0 Å for Si", "note": "The lattice lengths are the unstrained crystal's, and the bare levels the strained film's.", "bare_work_function_eV": 4.71}, "fit": "5 cells of Ru₅Si₃(010) on 2 of ZnGa₂S₄(100), with [100] along [010], in 109.1 Å² and 218 atoms; the film is strained by +2.9% and +0.9% in the plane and −1.6% along its normal", "values": {"electron_barrier_eV": 1.89, "hole_barrier_eV": 1.68, "work_of_separation_J_per_m2": 1.35, "shortest_distance_across_A": 2.14, "interface_dipole_eV": -1.33}, "standard_errors": {}, "definitions": {"electron_barrier_eV": "The substrate's conduction edge less the Fermi level.", "hole_barrier_eV": "The Fermi level less the substrate's valence edge.", "work_of_separation_J_per_m2": "The energy to part the interface into two relaxed slabs, with the film still strained.", "shortest_distance_across_A": "The shortest distance between an atom of the substrate and one of the film.", "interface_dipole_eV": "How far joining raises the film's levels against the substrate's, from where a common vacuum level puts them."}, "search": ["the learned potential PET-MAD, with D3's dispersion, relaxed 96 placings of 3 pairs of endings, and has a work of separation of 1.46 J/m² for this one", "ZnGa₂S₄ ends, before relaxing and in one cell of its face, in S₂, ZnGa₂ at 1.4 Å, S₄ at 2.7 Å (the cut goes through a plane of S₄, and leaves it partly filled, with S₂)", "Ru₅Si₃ ends, before relaxing and in one cell of its face, in RuSi, Ru at 1.2 Å, Ru at 1.6 Å, RuSi at 2.6 Å"], "other_endings": ["in the same DFT with Ru₅Si₃ ending in RuSi, RuSi at 1.2 Å, Ru at 2.2 Å, Ru at 2.7 Å, which ranks 0.06 J/m² behind: electron barrier 1.80 eV, hole barrier 1.77 eV, dipole −1.43 eV and work of separation 1.30 J/m², with a bare work function of 4.53 eV for Ru₅Si₃ and Si–S nearest across (its joined cell's furthest atom, of Si, moved 0.79 Å; less sure, for the start of a reaction or of mixing)", "in the same DFT with Ru₅Si₃ ending in RuSi, RuSi at 1.3 Å, RuSi at 2.5 Å, which ranks 0.42 J/m² behind: electron barrier 1.66 eV, hole barrier 1.92 eV, dipole −1.00 eV and work of separation 1.23 J/m², with a bare work function of 4.81 eV for Ru₅Si₃ and Si–S nearest across (its joined cell's furthest atom, of Si, moved 0.75 Å)"], "bonding": "shortest distance across 2.14 Å (Si–S, the film's atom first); contacts within 1.17 times their covalent radii and 0.7 Å of both atoms' shortest: Si–S 0.9 per nm² at 2.14 Å, Ru–S 9.2 per nm² at 2.23–2.44 Å, Ru–Ga 2.7 per nm² at 2.38–2.61 Å, Si–Ga 0.9 per nm² at 2.63 Å, Ru–Zn 4.6 per nm² at 2.63–3.12 Å", "structure": {"cell_A": [[5.279, 0.0, 0.0], [0.0, 20.673, 0.0], [0.0, 0.0, 46.08]], "symbols": "S S Zn Ga Ga S S S S Zn Ga Ga S S S S Zn Ga Ga S S S S Zn Ga Ga S S S S Zn Ga Ga S S S S Zn Ga Ga S S S S Zn Ga Ga S S S S Zn Ga Ga S S S S Zn Ga Ga S S S S Zn Ga Ga S S S S Zn Ga Ga S S S S Zn Ga Ga S S S S Zn Ga Ga S S S S Zn Ga Ga S S Ru Si Ru Si Ru Ru Si Ru Ru Si Ru Si Ru Ru Si Ru Ru Si Ru Si Ru Ru Si Ru Ru Si Ru Si Ru Ru Si Ru Ru Si Ru Si Ru Ru Si Ru Ru Si Ru Si Ru Ru Si Ru Ru Si Ru Si Ru Ru Si Ru Ru Si Ru Si Ru Ru Si Ru Ru Si Ru Si Ru Ru Si Ru Ru Si Ru Si Ru Ru Si Ru Ru Si Ru Si Ru Ru Si Ru Ru Si Ru Si Ru Ru Si Ru Ru Si Ru Si Ru Ru Si Ru Ru Si Ru Si Ru Ru Si Ru Ru Si Ru Si Ru Ru Si Ru", "substrate_atoms": 98, "positions_from_the_learned_potential_A": [[1.37, 1.21, 6.61], [3.92, 3.96, 6.73], [0.3, 0.4, 8.34], [4.95, 4.75, 8.45], [2.6, 2.52, 7.86], [3.95, 6.54, 9.37], [1.38, 8.98, 9.41], [1.37, 3.78, 9.46], [3.9, 1.4, 9.47], [2.62, 5.21, 10.79], [2.67, 20.67, 10.76], [0.02, 7.77, 10.77], [1.31, 1.34, 12.03], [4.01, 3.83, 12.07], [3.91, 8.98, 12.1], [1.33, 6.54, 12.17], [5.28, 0.0, 13.41], [5.28, 5.17, 13.41], [2.64, 2.58, 13.41], [3.94, 6.52, 14.67], [1.38, 8.98, 14.71], [1.26, 3.81, 14.75], [3.98, 1.36, 14.79], [2.64, 5.17, 16.05], [2.64, 0.0, 16.05], [5.28, 7.75, 16.05], [1.3, 1.36, 17.31], [4.02, 3.81, 17.35], [3.9, 8.98, 17.39], [1.34, 6.52, 17.43], [5.28, 0.0, 18.69], [5.28, 5.17, 18.69], [2.64, 2.58, 18.69], [3.95, 6.55, 19.94], [1.46, 9.08, 20.08], [1.22, 3.81, 20.02], [3.96, 1.34, 20.07], [2.57, 5.2, 21.25], [2.61, 20.66, 21.34], [0.06, 7.75, 21.28], [1.11, 1.17, 22.47], [3.83, 3.86, 22.64], [4.11, 8.93, 22.75], [1.27, 6.5, 22.74], [4.85, 19.35, 24.86], [4.89, 5.43, 23.98], [2.34, 2.5, 23.72], [0.56, 2.89, 25.32], [3.47, 0.82, 24.88], [1.37, 11.55, 6.61], [3.92, 14.29, 6.73], [0.3, 10.74, 8.34], [4.95, 15.08, 8.45], [2.6, 12.86, 7.86], [3.95, 16.88, 9.37], [1.38, 19.32, 9.41], [1.37, 14.12, 9.46], [3.9, 11.73, 9.47], [2.62, 15.55, 10.79], [2.67, 10.33, 10.76], [0.02, 18.11, 10.77], [1.31, 11.68, 12.03], [4.01, 14.17, 12.07], [3.91, 19.32, 12.1], [1.33, 16.88, 12.17], [5.28, 10.34, 13.41], [5.28, 15.5, 13.41], [2.64, 12.92, 13.41], [3.94, 16.86, 14.67], [1.38, 19.32, 14.71], [1.26, 14.15, 14.75], [3.98, 11.69, 14.79], [2.64, 15.5, 16.05], [2.64, 10.34, 16.05], [5.28, 18.09, 16.05], [1.3, 11.69, 17.31], [4.02, 14.15, 17.35], [3.9, 19.32, 17.39], [1.34, 16.86, 17.43], [5.28, 10.34, 18.69], [5.28, 15.5, 18.69], [2.64, 12.92, 18.69], [3.93, 16.88, 19.88], [1.42, 19.31, 19.9], [1.24, 14.13, 20.03], [4.03, 11.73, 20.1], [2.52, 15.62, 21.25], [2.82, 10.37, 21.45], [0.01, 18.14, 21.23], [1.71, 11.51, 23.07], [3.93, 14.47, 22.65], [3.91, 19.23, 22.63], [1.3, 17.0, 22.67], [0.74, 9.63, 24.07], [4.9, 16.12, 23.99], [2.95, 13.2, 24.23], [0.9, 14.41, 25.04], [4.83, 10.98, 25.65], [0.12, 19.34, 39.42], [2.75, 19.34, 39.47], [2.07, 0.73, 38.56], [4.93, 0.73, 38.2], [3.69, 19.33, 37.32], [1.06, 19.33, 36.91], [2.23, 0.73, 36.11], [4.64, 0.73, 35.79], [2.88, 19.33, 34.74], [0.25, 19.33, 34.73], [1.14, 0.72, 33.71], [3.57, 0.73, 33.46], [4.69, 19.33, 32.57], [2.05, 19.33, 32.14], [0.9, 0.69, 31.28], [3.72, 0.7, 30.99], [0.23, 19.33, 29.88], [2.84, 19.36, 29.9], [1.92, 0.74, 28.74], [4.68, 0.7, 28.75], [3.63, 19.31, 27.67], [0.92, 19.04, 27.18], [2.21, 0.24, 26.49], [5.22, 0.86, 26.46], [0.12, 2.8, 39.42], [2.75, 2.8, 39.47], [2.07, 4.86, 38.56], [4.93, 4.86, 38.2], [3.69, 2.79, 37.32], [1.06, 2.79, 36.91], [2.23, 4.86, 36.11], [4.64, 4.86, 35.79], [2.88, 2.79, 34.74], [0.25, 2.79, 34.73], [1.14, 4.86, 33.71], [3.57, 4.86, 33.46], [4.69, 2.79, 32.57], [2.05, 2.79, 32.14], [0.93, 4.86, 31.33], [3.83, 4.85, 31.07], [0.27, 2.75, 30.0], [2.85, 2.71, 29.96], [2.07, 4.89, 29.12], [4.91, 4.82, 28.79], [3.8, 2.88, 27.83], [1.25, 3.03, 27.44], [2.64, 4.91, 26.76], [4.96, 4.87, 26.28], [0.12, 6.93, 39.42], [2.75, 6.93, 39.47], [2.07, 9.0, 38.56], [4.93, 9.0, 38.2], [3.69, 6.93, 37.32], [1.06, 6.93, 36.91], [2.23, 9.0, 36.11], [4.64, 8.99, 35.79], [2.88, 6.93, 34.74], [0.25, 6.93, 34.73], [1.14, 8.99, 33.71], [3.57, 9.0, 33.46], [4.69, 6.93, 32.57], [2.05, 6.93, 32.14], [0.89, 9.0, 31.29], [3.72, 9.01, 31.03], [0.21, 6.93, 29.91], [2.94, 7.02, 29.96], [1.85, 9.03, 28.88], [4.67, 8.99, 28.82], [3.62, 6.99, 27.71], [1.0, 6.67, 27.31], [2.51, 8.84, 26.62], [0.1, 8.88, 26.53], [0.12, 11.07, 39.42], [2.75, 11.07, 39.47], [2.07, 13.13, 38.56], [4.93, 13.13, 38.2], [3.69, 11.06, 37.32], [1.06, 11.06, 36.91], [2.23, 13.13, 36.11], [4.64, 13.13, 35.79], [2.88, 11.06, 34.74], [0.25, 11.06, 34.73], [1.14, 13.13, 33.71], [3.57, 13.13, 33.46], [4.69, 11.06, 32.57], [2.05, 11.06, 32.14], [0.91, 13.13, 31.32], [3.8, 13.13, 31.07], [0.15, 11.1, 29.91], [2.88, 11.01, 29.96], [2.04, 13.12, 29.07], [4.85, 13.16, 28.66], [3.63, 10.89, 27.61], [1.05, 11.27, 27.34], [2.37, 13.19, 26.76], [4.63, 13.15, 26.21], [0.12, 15.2, 39.42], [2.75, 15.2, 39.47], [2.07, 17.27, 38.56], [4.93, 17.27, 38.2], [3.69, 15.2, 37.32], [1.06, 15.2, 36.91], [2.23, 17.27, 36.11], [4.64, 17.26, 35.79], [2.88, 15.2, 34.74], [0.25, 15.2, 34.73], [1.14, 17.26, 33.71], [3.57, 17.27, 33.46], [4.69, 15.2, 32.57], [2.05, 15.2, 32.14], [0.91, 17.27, 31.29], [3.77, 17.29, 31.02], [0.23, 15.17, 29.96], [2.94, 15.22, 30.0], [1.95, 17.22, 28.95], [4.78, 17.22, 28.76], [3.67, 15.22, 27.79], [1.04, 15.15, 27.23], [2.45, 17.17, 26.61], [4.81, 17.17, 26.24]], "relaxed_positions_A": [[1.37, 1.21, 6.61], [3.92, 3.96, 6.73], [0.3, 0.4, 8.34], [4.95, 4.75, 8.45], [2.6, 2.52, 7.86], [3.95, 6.54, 9.37], [1.38, 8.98, 9.41], [1.37, 3.78, 9.46], [3.9, 1.4, 9.47], [2.62, 5.21, 10.79], [2.67, 20.67, 10.76], [0.02, 7.77, 10.77], [1.31, 1.34, 12.03], [4.01, 3.83, 12.07], [3.91, 8.98, 12.1], [1.33, 6.54, 12.17], [5.28, 0.0, 13.41], [5.28, 5.17, 13.41], [2.64, 2.58, 13.41], [3.94, 6.52, 14.67], [1.38, 8.98, 14.71], [1.26, 3.81, 14.75], [3.98, 1.36, 14.79], [2.64, 5.17, 16.05], [2.64, 0.0, 16.05], [5.28, 7.75, 16.05], [1.3, 1.36, 17.31], [4.02, 3.81, 17.35], [3.9, 8.98, 17.39], [1.34, 6.52, 17.43], [5.28, 0.0, 18.69], [5.28, 5.17, 18.69], [2.64, 2.58, 18.69], [3.95, 6.56, 19.92], [1.46, 9.08, 20.07], [1.22, 3.81, 20.02], [3.97, 1.35, 20.06], [2.57, 5.21, 21.25], [2.6, 20.67, 21.33], [0.06, 7.76, 21.27], [1.12, 1.18, 22.48], [3.86, 3.87, 22.61], [4.11, 8.95, 22.74], [1.28, 6.52, 22.74], [4.87, 19.35, 24.83], [4.89, 5.44, 23.98], [2.37, 2.52, 23.71], [0.64, 2.91, 25.34], [3.5, 0.85, 24.9], [1.37, 11.55, 6.61], [3.92, 14.29, 6.73], [0.3, 10.74, 8.34], [4.95, 15.08, 8.45], [2.6, 12.86, 7.86], [3.95, 16.88, 9.37], [1.38, 19.32, 9.41], [1.37, 14.12, 9.46], [3.9, 11.73, 9.47], [2.62, 15.55, 10.79], [2.67, 10.33, 10.76], [0.02, 18.11, 10.77], [1.31, 11.68, 12.03], [4.01, 14.17, 12.07], [3.91, 19.32, 12.1], [1.33, 16.88, 12.17], [5.28, 10.34, 13.41], [5.28, 15.5, 13.41], [2.64, 12.92, 13.41], [3.94, 16.86, 14.67], [1.38, 19.32, 14.71], [1.26, 14.15, 14.75], [3.98, 11.69, 14.79], [2.64, 15.5, 16.05], [2.64, 10.34, 16.05], [5.28, 18.09, 16.05], [1.3, 11.69, 17.31], [4.02, 14.15, 17.35], [3.9, 19.32, 17.39], [1.34, 16.86, 17.43], [5.28, 10.34, 18.69], [5.28, 15.5, 18.69], [2.64, 12.92, 18.69], [3.94, 16.89, 19.88], [1.43, 19.31, 19.9], [1.24, 14.13, 20.03], [4.02, 11.73, 20.09], [2.52, 15.62, 21.25], [2.81, 10.38, 21.45], [0.02, 18.15, 21.22], [1.7, 11.49, 23.08], [3.95, 14.46, 22.63], [3.92, 19.25, 22.62], [1.3, 17.0, 22.67], [0.82, 9.53, 24.09], [4.87, 16.13, 23.98], [2.97, 13.18, 24.21], [0.92, 14.43, 25.04], [4.87, 10.96, 25.68], [0.1, 19.33, 39.44], [2.73, 19.33, 39.49], [2.05, 0.72, 38.58], [4.92, 0.73, 38.23], [3.68, 19.33, 37.34], [1.05, 19.33, 36.93], [2.21, 0.72, 36.13], [4.63, 0.72, 35.82], [2.87, 19.33, 34.76], [0.24, 19.33, 34.76], [1.12, 0.72, 33.73], [3.56, 0.73, 33.48], [4.68, 19.33, 32.59], [2.04, 19.33, 32.16], [0.88, 0.7, 31.3], [3.71, 0.7, 31.01], [0.23, 19.33, 29.9], [2.85, 19.36, 29.92], [1.91, 0.73, 28.79], [4.68, 0.71, 28.76], [3.62, 19.32, 27.69], [0.91, 19.0, 27.16], [2.24, 0.21, 26.51], [5.26, 0.85, 26.48], [0.1, 2.79, 39.44], [2.73, 2.79, 39.49], [2.05, 4.86, 38.58], [4.92, 4.86, 38.23], [3.68, 2.79, 37.34], [1.05, 2.79, 36.93], [2.21, 4.86, 36.13], [4.63, 4.86, 35.82], [2.87, 2.79, 34.76], [0.24, 2.79, 34.76], [1.12, 4.86, 33.73], [3.56, 4.86, 33.48], [4.68, 2.79, 32.59], [2.04, 2.79, 32.16], [0.88, 4.85, 31.36], [3.77, 4.85, 31.07], [0.23, 2.75, 29.99], [2.85, 2.7, 29.96], [2.02, 4.88, 29.12], [4.8, 4.83, 28.8], [3.77, 2.85, 27.79], [1.24, 3.02, 27.49], [2.64, 4.9, 26.76], [4.94, 4.85, 26.29], [0.1, 6.93, 39.44], [2.73, 6.93, 39.49], [2.05, 8.99, 38.58], [4.92, 9.0, 38.23], [3.68, 6.92, 37.34], [1.05, 6.92, 36.93], [2.21, 8.99, 36.13], [4.63, 8.99, 35.82], [2.87, 6.93, 34.76], [0.24, 6.92, 34.76], [1.12, 8.99, 33.73], [3.56, 8.99, 33.48], [4.68, 6.92, 32.59], [2.04, 6.92, 32.16], [0.87, 8.99, 31.32], [3.72, 9.01, 31.05], [0.21, 6.9, 29.91], [2.92, 7.01, 29.98], [1.87, 9.03, 28.9], [4.7, 8.99, 28.84], [3.61, 6.99, 27.73], [1.01, 6.63, 27.33], [2.45, 8.79, 26.6], [0.08, 8.88, 26.53], [0.1, 11.06, 39.44], [2.73, 11.06, 39.49], [2.05, 13.13, 38.58], [4.92, 13.13, 38.23], [3.68, 11.06, 37.34], [1.05, 11.06, 36.93], [2.21, 13.13, 36.13], [4.63, 13.13, 35.82], [2.87, 11.06, 34.76], [0.24, 11.06, 34.76], [1.12, 13.13, 33.73], [3.56, 13.13, 33.48], [4.68, 11.06, 32.59], [2.04, 11.06, 32.16], [0.86, 13.13, 31.36], [3.75, 13.12, 31.06], [0.16, 11.11, 29.9], [2.87, 11.01, 29.96], [2.01, 13.13, 29.07], [4.84, 13.15, 28.66], [3.61, 10.86, 27.59], [1.07, 11.26, 27.38], [2.42, 13.2, 26.78], [4.67, 13.12, 26.19], [0.1, 15.2, 39.44], [2.73, 15.2, 39.49], [2.05, 17.26, 38.58], [4.92, 17.26, 38.23], [3.68, 15.19, 37.34], [1.05, 15.19, 36.93], [2.21, 17.26, 36.13], [4.63, 17.26, 35.82], [2.87, 15.2, 34.76], [0.24, 15.19, 34.76], [1.12, 17.26, 33.73], [3.56, 17.26, 33.48], [4.68, 15.19, 32.59], [2.04, 15.19, 32.16], [0.89, 17.27, 31.32], [3.76, 17.28, 31.03], [0.24, 15.16, 29.94], [2.94, 15.23, 30.01], [1.98, 17.22, 28.94], [4.81, 17.24, 28.8], [3.72, 15.21, 27.79], [1.1, 15.18, 27.2], [2.47, 17.16, 26.59], [4.81, 17.14, 26.25]], "largest_force_eV_per_A": 0.054}, "notes_on_the_results": {"warnings": ["ZnGa₂S₄'s bare levels, and so the dipole, are those of its partly filled plane, and may be far from a real surface's. So may the line-up, where the crystals hardly bond.", "The joined cell has rearranged, moving an atom of Zn in ZnGa₂S₄ by 1.6 Å, and another search could end elsewhere.", "The crystals have begun to react or mix, and the values include that. These atoms have lost at least half of their shortest bonds to their own crystal, and are bonded to the other: 2 S of ZnGa₂S₄ (from Ga to Ru)."]}, "run_times": ["structure search with the learned potential PET-MAD and D3 (218 atoms): 636 s on 16 vCPUs (AMD EPYC).", "r²SCAN+rVV10 potentials and edges of a bulk crystal in our DFT code (7 atoms): 5 s on 16 vCPUs (AMD EPYC).", "HSE06 band edges of a bulk crystal in our DFT code (7 atoms): 12 s on 16 vCPUs (AMD EPYC).", "r²SCAN+rVV10 relaxation of a slab in our DFT code, 7 runs (98 to 218 atoms): 226 to 2,849 s each on 16 vCPUs (Intel Xeon).", "r²SCAN+rVV10 single point of a slab in our DFT code, 3 runs (218 atoms): 316 to 679 s each on 60 vCPUs (Intel Xeon).", "r²SCAN+rVV10 single point of a slab in our DFT code, 4 runs (98 to 120 atoms): 96 to 235 s each on 16 vCPUs (Intel Xeon)."]}